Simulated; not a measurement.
{"series": "Adsorption of HBr on monoclinic ZrO₂(-111)", "what_changes": "how the surface is ended", "about": "These values are gathered from the members' own records, and the series may have further members that aren't given here. A pair of members is compared in the methods that have both. The methods disagree on it if two put it in opposite orders, each by more than any stated margin, and it's otherwise too close to tell if one is within that margin. Signs are counted likewise. A percentage is null where the mean size is within the margin. Agreement between methods doesn't show that they're right.", "quantities": [{"quantity": "adsorption energy, in eV", "methods_and_checks": ["Plane-wave PAW DFT, with one adsorbate in a periodic slab's cell. A learned potential proposed the poses, r²SCAN+rVV10 relaxed the best, and the other functionals took its lowest structure, which they relaxed again on metals and left as it was elsewhere, so another form may be lower in them. Each value is for the lowest structure found in which the adsorbate stays whole, counted from the clean slab and the free adsorbate, and is negative for binding. A member that reacted in every start, or in effect in its lowest structure, is missing. Reactions weren't searched for and no barrier was calculated, so a member with no remark on a lower product may be only metastable too. Members can also differ in their cell, as each one's coverage shows, and unlike surfaces in their slab's thickness and in how fully they're ended."], "members": [{"member": "bare monoclinic ZrO₂(-111)", "note": "0.8 per nm²; Br bonded to the surface's Zr at 3.09 Å; the search also met a lower product of a reaction, at -2.24 eV in r²SCAN+rVV10; its class is unchecked against measurements", "r²SCAN+rVV10": -0.47, "rev-vdW-DF2": -0.39, "RPBE-D3": -0.33, "HSE06-D3": -0.51, "ωB97M-V": -0.48}, {"member": "fluorinated monoclinic ZrO₂(-111), with 18.0 F per nm²", "note": "0.8 per nm²; Br partly bonded to the surface's Zr at 3.37 Å; counted from a metastable form of the clean slab; its class is unchecked against measurements", "r²SCAN+rVV10": -0.38, "rev-vdW-DF2": -0.27, "RPBE-D3": -0.16, "HSE06-D3": -0.41, "ωB97M-V": -0.39}, {"member": "hydroxylated monoclinic ZrO₂(-111), with 4.5 bridging OH per nm²", "note": "0.8 per nm²; Br bonded to the surface's Zr at 3.11 Å; the search also met a lower product of a reaction, at -1.92 eV in r²SCAN+rVV10; its class is unchecked against measurements", "r²SCAN+rVV10": -0.44, "rev-vdW-DF2": -0.36, "RPBE-D3": -0.31, "HSE06-D3": -0.49, "ωB97M-V": -0.46}, {"member": "hydroxylated monoclinic ZrO₂(-111), with 2.3 terminal OH, 2.3 bridging OH and 2.3 H₂O per nm²", "note": "0.8 per nm²; Br bonded to the surface's Zr at 3.12 Å; the search also met a lower product of a reaction, at -1.73 eV in r²SCAN+rVV10; its class is unchecked against measurements", "r²SCAN+rVV10": -0.43, "rev-vdW-DF2": -0.35, "RPBE-D3": -0.3, "HSE06-D3": -0.47, "ωB97M-V": -0.44}], "agreement": {"margin": 0.05, "all methods": {"on_each_member's_sign": {"agree": 4, "disagree": 0}, "on_each_pair's_order": {"agree": 2, "disagree": 0, "too_close_to_tell": 4}}, "rev-vdW-DF2 against r²SCAN+rVV10": {"on_each_member's_sign": {"agree": 4, "disagree": 0}, "on_each_pair's_order": {"agree": 2, "disagree": 0, "too_close_to_tell": 4}, "mean_difference": 0.0875, "mean_absolute_difference_as_percent_of_the_mean_size": 20.3, "mean_absolute_difference_in_changes_between_members_as_percent_of_their_mean_size": null}, "RPBE-D3 against r²SCAN+rVV10": {"on_each_member's_sign": {"agree": 4, "disagree": 0}, "on_each_pair's_order": {"agree": 2, "disagree": 0, "too_close_to_tell": 4}, "mean_difference": 0.155, "mean_absolute_difference_as_percent_of_the_mean_size": 36.0, "mean_absolute_difference_in_changes_between_members_as_percent_of_their_mean_size": null}, "HSE06-D3 against r²SCAN+rVV10": {"on_each_member's_sign": {"agree": 4, "disagree": 0}, "on_each_pair's_order": {"agree": 2, "disagree": 0, "too_close_to_tell": 4}, "mean_difference": -0.04, "mean_absolute_difference_as_percent_of_the_mean_size": 9.3, "mean_absolute_difference_in_changes_between_members_as_percent_of_their_mean_size": null}, "ωB97M-V against r²SCAN+rVV10": {"on_each_member's_sign": {"agree": 4, "disagree": 0}, "on_each_pair's_order": {"agree": 2, "disagree": 0, "too_close_to_tell": 4}, "mean_difference": -0.0125, "mean_absolute_difference_as_percent_of_the_mean_size": 2.9, "mean_absolute_difference_in_changes_between_members_as_percent_of_their_mean_size": null}}}]}